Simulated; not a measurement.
{"property": "nucleation of a metal on a surface: a small cluster, flat against heaped", "metal": "Pd", "atoms": 3, "substrate": "bare rutile TiO₂(110)", "series": ["Pd clusters on bare rutile TiO₂(110), by the number of atoms", "Clusters of 3 atoms on bare rutile TiO₂(110), by the metal", "Clusters of 3 Pd atoms, by the substrate"], "slab": "The slab was cut from the bulk crystal, with 3 trilayers, of which the lowest is held. Its back has split water, which stands in for the crystal below. Its cell has 126 atoms. Binding on this face swings with the number of layers. The slab's highest filled level lies in its lower half, about 0.3 eV inside the upper half's gap.", "method": "Plane-wave PAW DFT, with a dipole correction, a 2×2 k-mesh and 0.03 eV of Gaussian smearing, from which the energies are extrapolated to none. r²SCAN+rVV10 (cutoff 570 eV) chose the structures. PBEsol (510 eV) and rev-vdW-DF2 (510 eV) relaxed those again wherever they give a value, with no wider search. All are on r²SCAN+rVV10's lattice. In the DFT code each final energy had a search for lower electronic states with collinear spins, which doesn't try every magnetic order. There is no spin–orbit, zero-point or thermal term, and no vibrations were calculated. The free atom is in each method's lowest state, which needn't be the real atom's.", "search": "The learned potentials PET-MAD-S v1.6.0 and PET-OMat-S v1.0.0 (with D3) and a third one relaxed 390 random, grown and altered starts, and any that split or came within 4.3 Å of its periodic image was dropped. r²SCAN+rVV10 at 450 eV on a 1×1 k-mesh shifted off Γ began to relax 17 of their low structures, and went on with 7, of which 3 had the full settings. A potential also chose some of the relaxations' steps, but every structure here ends on DFT's own forces (at most 0.06 eV/Å, or 0.08 in the other relaxed methods).", "definitions": "A cluster is heaped if an atom sits on top of others, or stands over 1.2 Å above one and clearly further from the slab, so an upright one counts. Any other is called flat, and can be tilted, puckered or even three-dimensional. Either may be a saddle. One under which a bond of the slab has parted counts apart, as reacted. Reactions, alloying and defects weren't searched for. But for their difference, the energies are of the lower of flat and heaped, and a positive binding is a gain.", "known_errors": "This method missed our own marks against measurements. In r²SCAN+rVV10, dimers' binding on metals had a median error of 47% (0.09 eV; always guessing the measured median gives 34%), too strong in 6 of 14, with the right sign in 10 of 11 changes over 0.1 eV. Lone atoms' binding, nearly all on metals, had a median error of 26% (0.53 eV; always guessing the measured median gives 15%), too strong in 21 of 26, with the right sign in 48 of 62 changes over 0.1 eV. Whether the flat cluster of six is the lower gave the observed wetting in 50 of 59 pairs, and wrongly said 'wets' in 9 and 'does not wet' in 0, while guessing that metals alone are wetted gets 50. No nitride, silica or passivated face was among these. A search of twice the effort from another seed, on 25 random pairs of this sort, ended over 0.1 eV lower for 8 of 129 structures and as much higher for 1 (by at most 1.2 eV, or 11% of that one's binding against free atoms). It found 6 forms that the first hadn't, and missed 3. With a denser mesh (and a metal one layer thicker) or a wider sheet, the binding per atom of 12 clusters of four against free atoms moved by at most 0.09 eV (2%). Heaped less flat moved by at most 0.11 eV (10% of its mean size), but for one case whose new search missed the lowest heap, by 2.0 eV.", "doubts": ["Bulk Pd is magnetic in r²SCAN+rVV10, which the real metal isn't."], "energies_eV": {"heaped less flat, for the whole cluster (positive if flat is lower)": {"r²SCAN+rVV10": 0.6, "PBEsol": 0.25, "rev-vdW-DF2": 0.31}, "binding per atom, against lone adatoms": {"r²SCAN+rVV10": 0.67, "PBEsol": 0.69, "rev-vdW-DF2": 0.6}, "binding of the last atom, against a lone adatom": {"r²SCAN+rVV10": 1.27, "PBEsol": 1.21, "rev-vdW-DF2": 1.09}, "energy per atom over the bulk metal": {"r²SCAN+rVV10": 1.77, "PBEsol": 1.9, "rev-vdW-DF2": 1.75}, "binding per atom, against free atoms": {"r²SCAN+rVV10": 2.67, "PBEsol": 2.55, "rev-vdW-DF2": 2.27}}, "agreement_on_the_sign": {"heaped less flat, for the whole cluster (positive if flat is lower)": "all 3 methods agree", "binding per atom, against lone adatoms": "all 3 methods agree"}, "structures_in_r²SCAN+rVV10": {"surface_cell_ang": [[10.97, 0.0], [3.31, 10.46]], "flat": {"shape": "planar", "raised_atoms": 0, "distances_between_neighbours_ang": [2.52, 2.62, 2.62], "each_atom's_nearest_in_the_slab_ang": ["O 2.23, Ti 2.48", "O 2.20", "O 2.23, Ti 2.48"], "heights_over_the_clean_slab's_highest_atom_but_H_ang": [0.95, 1.01, 0.95], "largest_move_of_a_slab_atom_but_H_ang": 0.46, "bader_charge_e": 0.42, "atoms'_Hirshfeld_moments_muB": [0.5, 0.8, 0.5], "moment_of_the_cell_muB": 2.0, "highest_filled_and_lowest_empty_level_on_the_mesh_from_the_vacuum_eV": [-5.49, -4.7], "binding_within_the_cluster_lifted_off_and_frozen_eV": 4.11, "binding_of_that_frozen_cluster_to_the_slab_eV": 3.9, "distance_to_its_periodic_image_ang": 8.7, "atoms_from_its_middle_ang": ["Pd 1.47 0.12 -0.02", "Pd -0.91 1.24 0.04", "Pd -0.56 -1.36 -0.02"], "nearest_slab_atoms_ang": ["O -0.90 1.23 -2.16", "O 2.82 -1.36 -0.99", "O 0.45 -3.10 -0.99", "Ti 1.05 1.07 -2.28", "Ti -1.34 -0.68 -2.28", "O -3.22 1.95 -0.97", "O -0.89 3.66 -0.97", "O -1.89 -2.56 -2.17", "O 3.01 1.03 -2.18", "O 0.58 -0.79 -2.54", "Ti -2.13 2.91 -2.12", "Ti 1.74 -2.38 -2.15"]}, "heaped": {"shape": "planar", "raised_atoms": 1, "distances_between_neighbours_ang": [2.46, 2.48, 2.48], "each_atom's_nearest_in_the_slab_ang": ["O 2.21, O 2.29, Ti 2.49", "Ti 3.68", "O 2.21, O 2.28, Ti 2.50"], "heights_over_the_clean_slab's_highest_atom_but_H_ang": [0.89, 2.39, 0.89], "largest_move_of_a_slab_atom_but_H_ang": 0.27, "bader_charge_e": 0.35, "atoms'_Hirshfeld_moments_muB": [0.0, 0.0, 0.0], "moment_of_the_cell_muB": 0.0, "highest_filled_and_lowest_empty_level_on_the_mesh_from_the_vacuum_eV": [-5.47, -4.94], "binding_within_the_cluster_lifted_off_and_frozen_eV": 4.22, "binding_of_that_frozen_cluster_to_the_slab_eV": 3.19, "distance_to_its_periodic_image_ang": 9.1, "atoms_from_its_middle_ang": ["Pd 1.14 -0.69 -0.50", "Pd -0.84 -0.61 1.00", "Pd -0.31 1.30 -0.50"], "nearest_slab_atoms_ang": ["O 1.85 -2.59 -1.38", "O -1.91 2.54 -1.39", "O 0.46 1.90 -2.56", "O 1.95 -0.14 -2.57", "Ti -0.11 -0.08 -2.57", "O -2.03 0.05 -2.61", "O -0.56 -1.95 -2.62", "Ti 3.13 -1.78 -2.53", "Ti -0.76 3.53 -2.53", "O 4.25 -0.91 -1.40", "O 0.42 4.33 -1.40"]}}, "lone_adatom": {"binding_against_the_free_atom_eV": {"r²SCAN+rVV10": 2.0, "PBEsol": 1.86, "rev-vdW-DF2": 1.67}, "in_r²SCAN+rVV10": {"each_atom's_nearest_in_the_slab_ang": ["O 2.21, Ti 2.38"], "heights_over_the_clean_slab's_highest_atom_but_H_ang": [0.85], "largest_move_of_a_slab_atom_but_H_ang": 0.19, "bader_charge_e": 0.28, "atoms'_Hirshfeld_moments_muB": [0.0], "moment_of_the_cell_muB": 0.0, "highest_filled_and_lowest_empty_level_on_the_mesh_from_the_vacuum_eV": [-5.93, -4.66]}}, "free_atom's_unpaired_electrons": {"r²SCAN+rVV10": 0.0, "PBEsol": 0.0, "rev-vdW-DF2": 0.0, "HSE06+D3(BJ)": 0.0}, "bulk_metal_cohesive_energy_eV": {"r²SCAN+rVV10": 4.44, "PBEsol": 4.44, "rev-vdW-DF2": 4.02}, "clean_slab_in_r²SCAN+rVV10": {"band_edges_from_the_vacuum_on_a_2x2_mesh_through_Gamma_eV": [-7.53, -5.3]}, "other_runs": "Those of the lone adatom, the clean slab and the other references are in this pair's record of two atoms, and each smaller cluster's in its own.", "run_times": ["relaxations with a learned potential, and not DFT, 4 runs (129 atoms): 1 to 25 s each on one shared H100.", "search for a cluster's structures on the learned potential PET-MAD-S v1.6.0 (129 atoms): 1,091 s on 8 vCPUs (AMD EPYC).", "search for a cluster's structures on the learned potential PET-OMat-S v1.0.0 (129 atoms): 980 s on 8 vCPUs (AMD EPYC).", "r²SCAN+rVV10 points of a first look at a cluster, in the DFT code, 8 runs (129 atoms): 11 to 26 s each on one H100.", "r²SCAN+rVV10 points of a first look at a cluster (first steps chosen on PET-MAD-S v1.6.0, corrected to them), in the DFT code, 3 runs (129 atoms): 25 to 28 s each on one H100.", "r²SCAN+rVV10 points of a first look at a cluster (first steps chosen on PET-OMat-S v1.0.0, corrected to them), in the DFT code, 6 runs (129 atoms): 20 to 26 s each on one H100.", "r²SCAN+rVV10 points that relax a cluster (first steps chosen on PET-OMat-S v1.0.0, corrected to them), in the DFT code, 3 runs (129 atoms): 22 to 41 s each on one H100.", "r²SCAN+rVV10 points that relax a cluster (first steps chosen on PET-MAD-S v1.6.0, corrected to them), in the DFT code, 2 runs (129 atoms): 24 to 45 s each on one H100.", "r²SCAN+rVV10 points that relax a cluster, in the DFT code, 2 runs (129 atoms): 18 to 27 s each on one H100.", "r²SCAN+rVV10 points that relax a cluster, with the search for lower states, in the DFT code, 2 runs (129 atoms): 55 to 56 s each on one H100.", "r²SCAN+rVV10 points that relax a cluster, with the search for lower states (first steps chosen on PET-OMat-S v1.0.0, corrected to them), in the DFT code (129 atoms): 104 s on one H100.", "PBEsol points that relax a cluster, with the search for lower states, in the DFT code (129 atoms): 40 s on one H100.", "rev-vdW-DF2 points that relax a cluster, with the search for lower states, in the DFT code (129 atoms): 36 s on one H100.", "r²SCAN+rVV10 single points of a cluster lifted off its slab, with the search for lower states, in the DFT code, 2 runs (3 atoms): 18 to 20 s each on one H100.", "PBEsol points that relax a cluster, with the search for lower states (first steps chosen on PET-OMat-S v1.0.0, corrected to them), in the DFT code (129 atoms): 47 s on one H100.", "rev-vdW-DF2 points that relax a cluster, with the search for lower states (first steps chosen on PET-OMat-S v1.0.0, corrected to them), in the DFT code (129 atoms): 54 s on one H100."]}